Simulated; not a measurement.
{"formula": "Gd5Tc2O12", "space_group": "C2/m", "property": "Bader charges", "method": {"name": "r²SCAN, with Bader's analysis of the density", "program": "our DFT code", "known_error": "In our tests on over 100 crystals, our DFT code's and VASP's mean charges of an element differed by 0.01 e in the median, and by about 0.3 e at most, in perchlorates, where our DFT code's match a calculation with all the electrons."}, "notes": ["Sites are numbered by element in the order of the structure's list, and are given only where an element's atoms differ by 0.05 e or more.", "A Bader charge is not an oxidation state: in a salt it's usually smaller, and in an alloy it also counts how the atoms share the space.", "Our own script averages the atoms' charges, and gives any maximum of the density on a bond between two like atoms of a non-metal or metalloid to those atoms.", "The remaining notes are on the crystal's structure and ground state.", "r²SCAN can choose the wrong magnetic order, or give one to a crystal that really has none."], "caution": "The crystal's structure or ground state is in some doubt; see the notes after the results.", "structure": {"cell": {"a": 12.527, "b": 5.715, "c": 7.547, "beta": 107.78}, "sites": [["Gd", "2a", 0, 0, 0], ["Gd", "4i", 0.3051, 0, 0.1428], ["Gd", "4i", 0.3129, 0, 0.6709], ["Tc", "4h", 0, 0.2216, 0.5], ["O", "4i", -0.0002, 0, 0.3012], ["O", "4i", 0.499, 0, 0.3265], ["O", "8j", 0.1545, 0.2515, 0.0755], ["O", "8j", 0.1621, 0.2508, 0.5812]], "relaxed_in": "r²SCAN", "starting_structure": "a guess, made by putting other elements into another crystal's structure, and relaxing or resizing it with learned potentials"}, "values": {"mean_charges_e": {"Gd": 2.17, "Tc": 2.13, "O": -1.26}, "charges_of_unlike_sites_e": {"Gd1": 2.2, "Gd2": 2.15, "Gd3": 2.17, "O1": -1.1, "O2": -1.2, "O3": -1.4, "O4": -1.23}, "mean_basin_volumes_Å3": {"Gd": 14.6, "Tc": 9.8, "O": 13.7}}, "ground_state": {"method": "r²SCAN", "program": "our DFT code", "energy_above_hull_meV_per_atom": 0, "magnetic_order": "antiferromagnetic"}, "notes_on_the_results": {"notes": ["The remaining notes are on the crystal's structure and ground state.", "Without a U, the gap in r²SCAN of a compound with moments on an open d shell can be several times too narrow."]}, "run_times": {"this_property": ["Our DFT code, r²SCAN single point with Bader charges (38 atoms, 90 k-points, spin-polarised): 5.0 min on 16 vCPUs (Intel Xeon)."]}}